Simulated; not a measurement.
{"material": "R3m Sb₂TeSe₂(0001) on R-3c AlF₃(01-12)", "family": "junctions of semiconductors and insulators", "design": {"substrate": "AlF3", "film": "Sb2TeSe2", "fit": 1}, "method": "One abrupt interface between two stoichiometric slabs in vacuum, at 0 K, with the film strained to the substrate. Indices are on the axes of each space group's standard setting. Each crystal was relaxed beforehand in r²SCAN+rVV10 in VASP. The learned potential PET-MAD ranked its faces and endings, and with D3 chose the arrangement, and but for magnetic metals and some other magnets set the film's thinning and inner displacements and each slab's far face, which DFT holds as they are. r²SCAN+rVV10 in our DFT code (PAW, 480 eV, dipole correction) relaxed up to 6 Å on each side of the interface, and the same atoms of each slab alone, for up to three pairs of endings. The values are those of the pair with the highest work of separation less the cost of its two cuts, which is the potential's less what the bare slabs gain in DFT. Band edges are those of the unstrained bulk crystals in HSE06, plus any spin–orbit shift, lined up by the atoms' potentials in each slab's middle, and followed to the interface along any field there. The spin–orbit shifts of Sb₂TeSe₂ are HSE06's own, on that build. They're how far the whole zone's edges move, against the mean potential, when the coupling is turned on. A bare slab's levels follow its field only until a band edge reaches the Fermi level, but the dipole follows it all the way, as the joined cell's levels do.", "check_against_measurements": {"summary": "The valence offsets were compared with published measurements on 103 pairs, whatever face was measured, and the conduction offsets on 40, many of them derived from measured gaps. They were 0.91 and 0.93 eV off (root mean square). Half of the valence offsets were within 0.38 eV, but 19 missed by over 1 eV, and the worst by 3.9 eV. Sorted afterwards, those with a face that is said to be made neutral by a partly filled plane, or with a warning of a field, did no better than predicting no change, and those with a gap of over 6 eV were about 1.2 eV off. The work and the dipole are unchecked. About a fifth of the library was added after this comparison: most of its magnets, ordered alloys and semimetals, every crystal of over 24 atoms, and those with Pr, Nd or a noble gas.", "properties": {"valence offset": {"bar": "missed, with a mean error in a change of 0.92 eV, against a bar of 0.35 and 1.76 for predicting no change", "least_change_taken_as_resolved": "0.95 eV"}, "conduction offset": {"bar": "missed, with a mean error in a change of 0.70 eV, against a bar of 0.35 and 1.42 for predicting no change", "least_change_taken_as_resolved": "0.95 eV"}}}, "known_limit": "Our DFT code often warns that a k-mesh, which is shifted off Γ, lacks the crystal's symmetry. For 107 bulk crystals with that warning, the HSE06 gaps were within 0.1 eV of VASP's. Its effect on the slabs is untested.", "warnings": ["Nothing tests how far the two crystals would react in time, or whether this interface could be grown. Other faces, endings or oxygen contents can give very different values."], "caution": "Some of these results are doubtful; see the notes after them.", "substrate": {"formula": "AlF3", "space_group": "R-3c", "lattice_lengths_A": [4.795, 4.795, 12.48], "face": "(01-12)", "cells_in_the_ending": 1, "outer_planes_before_relaxing": "F, F₂ at 1.4 Å, Al₂ at 1.7 Å, F₂ at 2.1 Å (the cut goes through a plane of F₂, and leaves it partly filled, with F)", "on_the_relaxed_bare_face": "each element's outermost atom lies at a depth of 0.0 Å for F and 1.6 Å for Al", "hse06_gap_eV": 10.75, "r2scan_rvv10_gap_without_spin_orbit_coupling_eV": 9.22, "spin_orbit_coupling_included": false, "bare_ionisation_energy_eV": 13.53, "bare_electron_affinity_eV": 2.79}, "film": {"formula": "Sb2TeSe2", "space_group": "R3m", "lattice_lengths_A": [4.113, 4.113, 29.757], "face": "(0001)", "cells_in_the_ending": 1, "outer_planes_before_relaxing": "Te, Sb at 1.8 Å", "on_the_relaxed_bare_face": "each element's outermost atom lies at a depth of 0.0 Å for Te, 1.8 Å for Sb and 3.6 Å for Se", "note": "The lattice lengths are the unstrained crystal's, and the bare levels the strained film's.", "hse06_gap_eV": 0.33, "r2scan_rvv10_gap_without_spin_orbit_coupling_eV": 0.57, "spin_orbit_coupling_included": true, "bare_ionisation_energy_eV": null, "bare_electron_affinity_eV": null}, "fit": "5 cells of Sb₂TeSe₂(0001) on 3 of AlF₃(01-12), with [10-10] along [20-2-1], in 71.9 Å² and 219 atoms; the film is strained by +1.9% and −3.7% in the plane and +1.3% along its normal", "values": {"valence_offset_eV": 8.41, "conduction_offset_eV": -2.0, "work_of_separation_J_per_m2": 0.2, "shortest_distance_across_A": 3.12, "interface_dipole_eV": -0.22, "alignment": "straddling (type I), with the lower conduction edge in Sb₂TeSe₂ and the higher valence edge in Sb₂TeSe₂"}, "standard_errors": {"valence_offset_eV": 0.1, "conduction_offset_eV": 0.1, "interface_dipole_eV": 0.1}, "definitions": {"valence_offset_eV": "The film's valence edge less the substrate's.", "conduction_offset_eV": "The film's conduction edge less the substrate's.", "work_of_separation_J_per_m2": "The energy to part the interface into two relaxed slabs, with the film still strained.", "shortest_distance_across_A": "The shortest distance between an atom of the substrate and one of the film.", "interface_dipole_eV": "How far joining raises the film's levels against the substrate's, from where a common vacuum level puts them.", "standard_errors": "Rough allowances for tied endings, a field in a slab, charge in r²SCAN's bands or a semimetal's gap on the k-mesh. They aren't statistical, and leave out the method's own error."}, "search": ["the learned potential PET-MAD, with D3's dispersion, relaxed 32 placings, and has a work of separation of 0.36 J/m² for this one", "AlF₃ ends, before relaxing and in one cell of its face, in F, F₂ at 1.4 Å, Al₂ at 1.7 Å, F₂ at 2.1 Å (the cut goes through a plane of F₂, and leaves it partly filled, with F)", "Sb₂TeSe₂ ends, before relaxing and in one cell of its face, in Te, Sb at 1.8 Å"], "other_endings": [], "bonding": "shortest distance across 3.12 Å (Te–F, the film's atom first); contacts within 1.17 times their covalent radii and 0.7 Å of both atoms' shortest: none", "structure": {"cell_A": [[4.795, 4.997, 0.0], [-9.59, 4.997, 0.0], [0.0, 0.0, 64.0]], "symbols": "F F F Al Al F F F F F F Al Al F F F F F F Al Al F F F F F F Al Al F F F F F F Al Al F F F F F F Al Al F F F F F F Al Al F F F F F F Al Al F F F F F F Al Al F F F F F F Al Al F F F F F F Al Al F F F F F F Al Al F F F F F F Al Al F F F F F F Al Al F F F F F F Al Al F F F F F F Al Al F F F F F F Al Al F F F F F F Al Al F F F Se Sb Se Sb Te Se Sb Se Sb Te Se Sb Se Sb Te Se Sb Se Sb Te Se Sb Se Sb Te Se Sb Se Sb Te Se Sb Se Sb Te Se Sb Se Sb Te Se Sb Se Sb Te Se Sb Se Sb Te Se Sb Se Sb Te Se Sb Se Sb Te Se Sb Se Sb Te Se Sb Se Sb Te Se Sb Se Sb Te", "substrate_atoms": 144, "positions_from_the_learned_potential_A": [[-0.48, 6.12, 6.82], [-3.28, 7.04, 8.2], [-8.48, 4.5, 8.14], [0.03, 5.98, 8.4], [-2.4, 8.46, 8.75], [-6.16, 4.88, 8.86], [-0.94, 7.48, 8.91], [-2.94, 8.39, 10.39], [-4.33, 5.88, 10.25], [-5.76, 4.3, 11.69], [-1.44, 6.81, 11.69], [-2.39, 8.29, 12.09], [0.01, 5.79, 12.01], [-3.84, 7.27, 12.41], [-8.15, 4.77, 12.41], [-0.48, 5.69, 13.79], [-1.91, 8.19, 13.79], [-3.35, 6.61, 15.17], [-3.84, 9.11, 15.17], [-0.0, 5.59, 15.52], [-2.4, 8.09, 15.52], [-6.24, 4.57, 15.87], [-0.96, 7.07, 15.87], [-2.88, 7.99, 17.24], [-4.31, 5.49, 17.24], [-5.75, 3.91, 18.62], [-1.44, 6.41, 18.62], [-2.4, 7.89, 18.97], [-0.0, 5.39, 18.97], [-3.84, 6.87, 19.32], [-8.15, 4.38, 19.32], [-0.48, 5.29, 20.7], [-1.91, 7.79, 20.7], [-3.33, 6.2, 22.09], [-3.82, 8.68, 22.1], [0.02, 5.18, 22.38], [-2.37, 7.68, 22.45], [-6.21, 4.17, 22.82], [-0.93, 6.66, 22.81], [-2.85, 7.59, 24.26], [-4.22, 5.07, 24.1], [-5.8, 3.57, 25.69], [-1.44, 5.97, 25.58], [-2.43, 7.46, 26.04], [-4.78, 5.0, 25.72], [-3.92, 6.41, 26.29], [-3.49, 8.96, 26.38], [-1.97, 7.3, 27.66], [-5.28, 6.12, 6.82], [1.52, 2.05, 8.2], [1.11, 4.5, 8.14], [-4.76, 5.98, 8.4], [2.39, 3.46, 8.75], [3.43, 4.88, 8.86], [-5.74, 7.48, 8.91], [1.85, 3.39, 10.39], [0.47, 0.88, 10.25], [3.83, 4.3, 11.69], [-6.24, 6.81, 11.69], [2.4, 3.29, 12.09], [-4.79, 5.79, 12.01], [0.96, 2.27, 12.41], [1.44, 4.77, 12.41], [-5.28, 5.69, 13.79], [2.88, 3.19, 13.79], [1.44, 1.61, 15.17], [0.96, 4.11, 15.17], [-4.8, 5.59, 15.52], [2.4, 3.09, 15.52], [3.35, 4.57, 15.87], [-5.75, 7.07, 15.87], [1.91, 2.99, 17.24], [-9.11, 5.49, 17.24], [-5.75, 8.91, 18.62], [-6.24, 6.41, 18.62], [2.4, 2.89, 18.97], [-4.8, 5.39, 18.97], [0.96, 1.88, 19.32], [1.44, 4.38, 19.32], [-5.28, 5.29, 20.7], [-6.71, 7.79, 20.7], [-8.12, 6.2, 22.08], [0.97, 3.69, 22.1], [-4.78, 5.18, 22.38], [2.42, 2.69, 22.44], [3.38, 4.17, 22.82], [-5.73, 6.66, 22.82], [1.93, 2.59, 24.24], [-8.99, 5.11, 24.1], [-5.77, 8.58, 25.55], [-6.24, 5.97, 25.58], [-7.19, 7.5, 26.01], [-9.54, 5.01, 25.72], [0.93, 1.42, 26.32], [1.33, 3.97, 26.35], [-6.63, 7.44, 27.61], [-0.48, 1.12, 6.82], [-3.28, 2.05, 8.2], [-3.69, 4.5, 8.14], [0.03, 0.99, 8.4], [-2.4, 3.46, 8.75], [-1.37, 4.88, 8.86], [-0.94, 2.48, 8.91], [-2.94, 3.39, 10.39], [0.47, 5.88, 10.25], [-0.96, 4.3, 11.69], [-1.44, 1.81, 11.69], [-2.39, 3.29, 12.09], [0.01, 0.79, 12.01], [-3.84, 2.27, 12.41], [-3.35, 4.77, 12.41], [-0.48, 0.69, 13.79], [-1.91, 3.19, 13.79], [1.44, 6.61, 15.17], [-3.84, 4.11, 15.17], [-0.0, 0.59, 15.52], [-2.4, 3.09, 15.52], [-1.44, 4.57, 15.87], [-0.96, 2.07, 15.87], [-2.88, 2.99, 17.24], [0.48, 5.49, 17.24], [-0.96, 3.91, 18.62], [-1.44, 1.41, 18.62], [-2.4, 2.89, 18.97], [-0.0, 0.4, 18.97], [0.96, 6.87, 19.32], [-3.35, 4.38, 19.32], [-0.48, 0.3, 20.7], [-1.91, 2.8, 20.7], [1.47, 6.2, 22.09], [-3.82, 3.69, 22.1], [0.02, 0.19, 22.38], [-2.37, 2.68, 22.45], [-1.41, 4.17, 22.82], [-0.93, 1.66, 22.82], [-2.84, 2.58, 24.26], [0.58, 5.08, 24.11], [-0.99, 3.57, 25.68], [-1.42, 0.98, 25.67], [-2.43, 2.49, 26.06], [0.03, 5.0, 25.73], [0.89, 6.41, 26.34], [-3.49, 3.98, 26.35], [-1.97, 2.41, 27.69], [-2.64, 8.8, 57.18], [-2.0, 6.48, 55.67], [-5.2, 3.22, 53.82], [-7.44, 3.95, 51.95], [-5.84, 5.65, 50.17], [-5.19, 3.22, 47.12], [-7.43, 3.89, 45.6], [-5.84, 5.59, 43.77], [-5.2, 3.28, 41.9], [-7.43, 3.98, 40.12], [-5.83, 5.55, 37.08], [-5.19, 3.22, 35.55], [-7.44, 3.98, 33.75], [-2.94, 2.72, 31.81], [-5.16, 3.45, 30.08], [0.24, 5.8, 57.18], [0.88, 3.48, 55.67], [2.47, 5.22, 53.82], [0.24, 5.95, 51.95], [-2.96, 2.65, 50.17], [2.48, 5.21, 47.12], [0.24, 5.88, 45.6], [-2.96, 2.6, 43.77], [2.47, 5.28, 41.9], [0.24, 5.98, 40.12], [-2.96, 2.55, 37.08], [2.48, 5.22, 35.55], [0.26, 5.98, 33.72], [-4.88, 9.7, 31.87], [2.47, 5.38, 30.09], [-3.6, 4.8, 57.18], [-2.96, 2.48, 55.67], [-1.36, 4.22, 53.82], [-3.6, 4.95, 51.95], [-2.0, 6.65, 50.17], [-1.36, 4.21, 47.12], [-3.59, 4.88, 45.6], [-2.0, 6.59, 43.77], [-1.36, 4.28, 41.9], [-3.6, 4.98, 40.12], [-2.0, 6.55, 37.08], [-1.36, 4.22, 35.55], [-3.59, 4.98, 33.71], [0.87, 3.72, 31.86], [-1.34, 4.46, 30.05], [-6.48, 7.8, 57.18], [-5.83, 5.48, 55.67], [-4.24, 7.22, 53.82], [-6.48, 7.95, 51.95], [-4.88, 9.65, 50.17], [-4.23, 7.21, 47.12], [-6.47, 7.88, 45.6], [-4.88, 9.59, 43.77], [-4.24, 7.28, 41.9], [-6.48, 7.98, 40.12], [-4.87, 9.54, 37.08], [-4.23, 7.22, 35.55], [-6.49, 7.96, 33.76], [-1.99, 6.71, 31.81], [-4.25, 7.42, 30.09], [-0.72, 1.81, 57.18], [-4.87, 9.48, 55.67], [-8.08, 6.22, 53.82], [-0.72, 1.95, 51.95], [0.88, 3.65, 50.17], [-8.07, 6.21, 47.12], [-0.72, 1.89, 45.6], [0.88, 3.6, 43.77], [-8.07, 6.28, 41.9], [-0.72, 1.98, 40.12], [0.88, 3.55, 37.08], [-8.07, 6.22, 35.55], [-0.72, 1.96, 33.77], [-5.83, 5.71, 31.86], [-8.11, 6.39, 30.12]], "relaxed_positions_A": [[-0.48, 6.12, 6.82], [-3.28, 7.04, 8.2], [-8.48, 4.5, 8.14], [0.03, 5.98, 8.4], [-2.4, 8.46, 8.75], [-6.16, 4.88, 8.86], [-0.94, 7.48, 8.91], [-2.94, 8.39, 10.39], [-4.33, 5.88, 10.25], [-5.76, 4.3, 11.69], [-1.44, 6.81, 11.69], [-2.39, 8.29, 12.09], [0.01, 5.79, 12.01], [-3.84, 7.27, 12.41], [-8.15, 4.77, 12.41], [-0.48, 5.69, 13.79], [-1.91, 8.19, 13.79], [-3.35, 6.61, 15.17], [-3.84, 9.11, 15.17], [0.0, 5.59, 15.52], [-2.4, 8.09, 15.52], [-6.24, 4.57, 15.87], [-0.96, 7.07, 15.87], [-2.88, 7.99, 17.24], [-4.31, 5.49, 17.24], [-5.75, 3.91, 18.62], [-1.44, 6.41, 18.62], [-2.4, 7.89, 18.97], [0.0, 5.39, 18.97], [-3.84, 6.87, 19.32], [-8.15, 4.38, 19.32], [-0.48, 5.29, 20.7], [-1.91, 7.79, 20.7], [-3.34, 6.21, 22.07], [-3.82, 8.7, 22.08], [0.02, 5.19, 22.4], [-2.39, 7.69, 22.47], [-6.22, 4.18, 22.79], [-0.93, 6.67, 22.78], [-2.86, 7.6, 24.22], [-4.25, 5.07, 24.1], [-5.82, 3.59, 25.63], [-1.43, 5.99, 25.55], [-2.43, 7.47, 26.05], [-4.79, 5.0, 25.75], [-3.91, 6.42, 26.27], [-3.48, 8.96, 26.33], [-1.92, 7.31, 27.63], [-5.28, 6.12, 6.82], [1.52, 2.05, 8.2], [1.11, 4.5, 8.14], [-4.76, 5.98, 8.4], [2.39, 3.46, 8.75], [3.43, 4.88, 8.86], [-5.74, 7.48, 8.91], [1.85, 3.39, 10.39], [0.47, 0.88, 10.25], [3.83, 4.3, 11.69], [-6.24, 6.81, 11.69], [2.4, 3.29, 12.09], [-4.79, 5.79, 12.01], [0.96, 2.27, 12.41], [1.44, 4.77, 12.41], [-5.28, 5.69, 13.79], [2.88, 3.19, 13.79], [1.44, 1.61, 15.17], [0.96, 4.11, 15.17], [-4.8, 5.59, 15.52], [2.4, 3.09, 15.52], [3.35, 4.57, 15.87], [-5.75, 7.07, 15.87], [1.91, 2.99, 17.24], [-9.11, 5.49, 17.24], [-5.75, 8.91, 18.62], [-6.24, 6.41, 18.62], [2.4, 2.89, 18.97], [-4.8, 5.39, 18.97], [0.96, 1.88, 19.32], [1.44, 4.38, 19.32], [-5.28, 5.29, 20.7], [-6.71, 7.79, 20.7], [-8.12, 6.21, 22.07], [0.98, 3.71, 22.08], [-4.78, 5.19, 22.4], [2.41, 2.69, 22.47], [3.38, 4.18, 22.79], [-5.73, 6.66, 22.79], [1.93, 2.58, 24.22], [-9.01, 5.11, 24.1], [-5.79, 8.61, 25.52], [-6.23, 5.99, 25.56], [-7.19, 7.51, 26.04], [-9.55, 5.02, 25.74], [0.94, 1.43, 26.29], [1.33, 3.98, 26.32], [-6.6, 7.46, 27.6], [-0.48, 1.12, 6.82], [-3.28, 2.05, 8.2], [-3.69, 4.5, 8.14], [0.03, 0.99, 8.4], [-2.4, 3.46, 8.75], [-1.37, 4.88, 8.86], [-0.94, 2.48, 8.91], [-2.94, 3.39, 10.39], [0.47, 5.88, 10.25], [-0.96, 4.3, 11.69], [-1.44, 1.81, 11.69], [-2.39, 3.29, 12.09], [0.01, 0.79, 12.01], [-3.84, 2.27, 12.41], [-3.35, 4.77, 12.41], [-0.48, 0.69, 13.79], [-1.91, 3.19, 13.79], [1.44, 6.61, 15.17], [-3.84, 4.11, 15.17], [0.0, 0.59, 15.52], [-2.4, 3.09, 15.52], [-1.44, 4.57, 15.87], [-0.96, 2.07, 15.87], [-2.88, 2.99, 17.24], [0.48, 5.49, 17.24], [-0.96, 3.91, 18.62], [-1.44, 1.41, 18.62], [-2.4, 2.89, 18.97], [0.0, 0.4, 18.97], [0.96, 6.87, 19.32], [-3.35, 4.38, 19.32], [-0.48, 0.3, 20.7], [-1.91, 2.8, 20.7], [1.46, 6.21, 22.07], [-3.82, 3.7, 22.08], [0.02, 0.2, 22.4], [-2.38, 2.69, 22.48], [-1.42, 4.18, 22.79], [-0.94, 1.67, 22.79], [-2.85, 2.58, 24.23], [0.56, 5.09, 24.1], [-1.0, 3.59, 25.6], [-1.42, 1.0, 25.58], [-2.41, 2.49, 26.06], [0.02, 5.01, 25.75], [0.91, 6.42, 26.29], [-3.48, 3.97, 26.32], [-1.88, 2.41, 27.64], [-2.62, 8.82, 57.2], [-1.98, 6.49, 55.69], [-5.18, 3.24, 53.84], [-7.42, 3.97, 51.97], [-5.82, 5.66, 50.19], [-5.17, 3.23, 47.14], [-7.41, 3.9, 45.62], [-5.82, 5.61, 43.79], [-5.18, 3.3, 41.92], [-7.42, 4.0, 40.14], [-5.81, 5.56, 37.1], [-5.17, 3.24, 35.57], [-7.42, 4.0, 33.72], [-2.93, 2.73, 31.85], [-5.14, 3.48, 30.08], [0.26, 5.82, 57.2], [0.9, 3.5, 55.69], [2.49, 5.23, 53.84], [0.26, 5.96, 51.97], [-2.94, 2.67, 50.19], [2.5, 5.23, 47.14], [0.26, 5.9, 45.62], [-2.94, 2.61, 43.79], [2.49, 5.3, 41.92], [0.26, 6.0, 40.14], [-2.94, 2.57, 37.1], [2.5, 5.23, 35.57], [0.27, 6.01, 33.7], [-4.86, 9.71, 31.9], [2.49, 5.39, 30.09], [-3.58, 4.82, 57.2], [-2.94, 2.5, 55.69], [-1.34, 4.23, 53.84], [-3.58, 4.97, 51.97], [-1.98, 6.66, 50.19], [-1.34, 4.23, 47.14], [-3.57, 4.9, 45.62], [-1.98, 6.61, 43.79], [-1.34, 4.3, 41.92], [-3.58, 5.0, 40.14], [-1.98, 6.56, 37.1], [-1.34, 4.23, 35.57], [-3.56, 5.01, 33.69], [0.9, 3.72, 31.88], [-1.32, 4.47, 30.06], [-6.46, 7.82, 57.2], [-5.81, 5.5, 55.69], [-4.22, 7.23, 53.84], [-6.46, 7.96, 51.97], [-4.86, 9.66, 50.19], [-4.21, 7.23, 47.14], [-6.45, 7.9, 45.62], [-4.86, 9.61, 43.79], [-4.22, 7.3, 41.92], [-6.46, 8.0, 40.14], [-4.85, 9.56, 37.1], [-4.21, 7.23, 35.57], [-6.48, 7.99, 33.74], [-1.97, 6.73, 31.83], [-4.23, 7.44, 30.09], [-0.7, 1.82, 57.2], [-4.85, 9.49, 55.69], [-8.06, 6.23, 53.84], [-0.7, 1.97, 51.97], [0.9, 3.66, 50.19], [-8.05, 6.23, 47.14], [-0.7, 1.9, 45.62], [0.9, 3.61, 43.79], [-8.06, 6.3, 41.92], [-0.7, 2.0, 40.14], [0.9, 3.56, 37.1], [-8.05, 6.23, 35.57], [-0.71, 1.99, 33.74], [-5.81, 5.72, 31.89], [-8.09, 6.4, 30.12]], "largest_force_eV_per_A": 0.105}, "notes_on_the_results": {"warnings": ["AlF₃'s bare levels, and so the dipole, are those of its partly filled plane, and may be far from a real surface's. So may the line-up, where the crystals hardly bond.", "The slab of Sb₂TeSe₂ carries a field, by which its levels are put 0.67 eV lower at the interface than in its middle. The values are less sure for that.", "In the slab of Sb₂TeSe₂, the elements' potentials have shifted from the bulk's by amounts that differ by 0.30 eV, and their mean places its edges.", "Alone, the slab of Sb₂TeSe₂ has states deep in its gap, as a face that isn't fully reconstructed does. Its bare levels, the dipole and the work may therefore be far from a real surface's, and so may the line-up where the crystals hardly bond.", "Spin–orbit coupling may close or invert Sb₂TeSe₂'s gap, so its edges may be out by a few tenths of an eV.", "The comparison with measurements had no search of the whole zone, and took every spin–orbit shift from r²SCAN, so it doesn't test how the edges of Sb₂TeSe₂ are found here."], "why_null": "Values of bare_ionisation_energy_eV and bare_electron_affinity_eV that aren't known to be sound are left out."}, "run_times": ["structure search with the learned potential PET-MAD and D3 (219 atoms): 716 s on 16 vCPUs (AMD EPYC).", "r²SCAN+rVV10 potentials and edges of a bulk crystal in our DFT code, 2 runs (5 to 8 atoms): 6 to 9 s each on 16 vCPUs (AMD EPYC).", "HSE06 band edges of a bulk crystal in our DFT code, 2 runs (5 to 8 atoms): 10 to 21 s each on 16 vCPUs (Intel Xeon).", "r²SCAN+rVV10 relaxation of a slab in our DFT code, 3 runs (75 to 219 atoms): 267 to 2,716 s each on 16 vCPUs (AMD EPYC, Intel Xeon).", "r²SCAN+rVV10 single point of a slab in our DFT code, 3 runs (75 to 219 atoms): 48 to 650 s each on 16 vCPUs (AMD EPYC).", "HSE06 band edges of AlF₃, at listed points and over the zone, in our DFT code (8 atoms): 11 s on 16 vCPUs (AMD EPYC).", "HSE06 band edges of Sb₂TeSe₂, at listed points and over the zone, in our DFT code (5 atoms): 22 s on 16 vCPUs (Intel Xeon).", "HSE06 band edges of Sb₂TeSe₂ over the zone, without and with spin–orbit coupling, each started from r²SCAN, in our DFT code (5 atoms): 251 s on 16 vCPUs (Intel Xeon)."]}